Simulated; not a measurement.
{"material": "amorphous Si₆₂Al₃₈ oxynitride with 29% N", "family": "silicate, aluminate and oxynitride glasses", "design": {"Al": 38, "Mg": 0, "Sr": 0, "La": 0, "Y": 0, "Sc": 0, "Ta": 0, "Ti": 0, "nitrogen": 29}, "nominal_atomic_percent": {"Si": 24.02, "Al": 14.72, "O": 43.49, "N": 17.76}, "method": "One small cell of this glass, which a learned potential quenched from the melt. r²SCAN in the DFT code relaxed the atoms without spin, in a cell whose volume the potential had set, and HSE06 was run on the result. A gap lies between a cell's highest filled and lowest empty levels at Γ, so tail and defect states count. The formation energy is from the elements' crystals and O₂ and N₂ molecules, with no correction. The quench is many orders of magnitude faster than any real melt's, and the glass has no hydrogen or pores, so a deposited film may be denser or lighter. This composition may crystallise, unmix or lose nitrogen when it is really melted.", "check_against_measurements": "None of these values has been checked against measurements.", "atoms_in_the_cell": {"Al": 12, "N": 14, "O": 35, "Si": 19}, "shows_crystalline_order": false, "formation_energy_ev_per_atom": -2.373, "r2scan_gap_ev": 3.033, "hse06_gap_ev": 3.948, "relaxation": {"converged": true, "steps": 5, "energy_change_ev": -0.117, "largest_force_left_ev_per_angstrom": 0.041}, "structure_from_the_learned_potential": {"cubic_cell_side_angstrom": 9.966, "positions_angstrom": {"Al": [[2.584, 9.139, 8.842], [3.706, 1.358, 1.956], [7.091, 7.961, 4.663], [3.04, 5.06, 4.95], [4.455, 1.242, 7.368], [6.339, 0.455, 3.85], [3.365, 6.757, 7.188], [0.935, 5.604, 2.639], [9.644, 8.908, 8.559], [1.535, 6.863, 9.931], [9.393, 5.642, 8.56], [6.183, 7.91, 1.665]], "N": [[9.583, 1.955, 3.458], [1.173, 9.358, 7.673], [4.976, 1.985, 0.79], [7.937, 9.59, 4.431], [8.243, 1.7, 8.247], [4.193, 3.733, 5.415], [1.979, 8.819, 0.658], [6.235, 1.12, 6.884], [1.867, 1.315, 1.851], [8.097, 4.575, 4.262], [6.906, 7.06, 3.106], [2.158, 6.426, 1.653], [6.787, 4.012, 6.749], [9.4, 5.283, 6.724]], "O": [[0.969, 5.128, 9.455], [0.789, 0.018, 4.969], [2.922, 3.491, 0.098], [9.958, 9.42, 2.546], [9.896, 7.27, 9.156], [5.368, 8.854, 4.62], [3.943, 6.49, 4.529], [3.385, 1.227, 5.997], [0.567, 7.542, 5.636], [6.26, 9.859, 2.058], [1.275, 5.318, 4.365], [7.818, 1.825, 0.909], [4.676, 5.669, 7.233], [6.481, 0.035, 9.5], [4.478, 8.013, 1.424], [6.864, 2.126, 3.719], [3.032, 8.315, 5.998], [8.547, 2.434, 5.734], [2.28, 2.843, 4.014], [3.845, 0.264, 8.612], [7.23, 6.663, 5.832], [2.166, 5.631, 6.518], [8.109, 8.984, 7.779], [7.182, 4.709, 1.735], [5.394, 4.606, 9.868], [2.807, 7.328, 8.704], [1.079, 3.876, 1.967], [2.933, 8.623, 3.343], [4.39, 1.383, 3.585], [6.695, 6.946, 0.299], [9.751, 0.236, 0.043], [9.316, 6.091, 2.366], [8.007, 4.914, 9.222], [4.554, 3.03, 8.051], [0.275, 2.722, 9.789]], "Si": [[6.827, 5.343, 0.263], [8.979, 1.743, 9.734], [7.185, 0.289, 8.047], [7.844, 5.171, 5.899], [0.682, 5.942, 5.827], [9.444, 0.185, 3.946], [3.907, 8.098, 4.544], [0.917, 9.938, 1.345], [8.233, 2.833, 4.166], [7.432, 2.412, 6.894], [2.954, 7.888, 1.834], [5.09, 4.182, 6.814], [7.837, 5.669, 2.894], [6.39, 1.009, 0.834], [1.133, 2.43, 2.914], [4.513, 3.284, 9.737], [3.627, 2.246, 4.797], [1.326, 8.941, 6.084], [1.366, 3.786, 0.3]]}}, "structure_relaxed_by_dft": {"cubic_cell_side_angstrom": 9.966, "positions_angstrom": {"Al": [[2.597, 9.144, 8.834], [3.715, 1.343, 1.956], [7.099, 7.944, 4.644], [3.057, 5.089, 4.966], [4.471, 1.211, 7.342], [6.366, 0.465, 3.867], [3.366, 6.761, 7.21], [0.934, 5.641, 2.645], [9.64, 8.906, 8.531], [1.525, 6.869, 9.94], [9.374, 5.642, 8.562], [6.175, 7.89, 1.657]], "N": [[9.565, 1.944, 3.448], [1.183, 9.368, 7.679], [4.956, 1.955, 0.765], [7.94, 9.583, 4.43], [8.234, 1.698, 8.249], [4.201, 3.743, 5.41], [1.976, 8.835, 0.647], [6.248, 1.104, 6.872], [1.869, 1.308, 1.865], [8.11, 4.58, 4.261], [6.903, 7.057, 3.092], [2.176, 6.449, 1.665], [6.786, 4.002, 6.737], [9.395, 5.292, 6.727]], "O": [[0.963, 5.129, 9.482], [0.786, 9.961, 4.964], [2.919, 3.481, 0.074], [9.956, 9.408, 2.539], [9.895, 7.27, 9.147], [5.363, 8.864, 4.618], [3.965, 6.506, 4.53], [3.39, 1.238, 5.989], [0.56, 7.541, 5.657], [6.259, 9.886, 2.074], [1.294, 5.344, 4.37], [7.811, 1.845, 0.905], [4.688, 5.681, 7.234], [6.506, 0.028, 9.513], [4.471, 8.074, 1.396], [6.85, 2.144, 3.752], [3.028, 8.317, 6.011], [8.564, 2.408, 5.736], [2.258, 2.845, 4.029], [3.9, 0.203, 8.568], [7.232, 6.666, 5.836], [2.176, 5.641, 6.532], [8.104, 8.977, 7.762], [7.162, 4.711, 1.735], [5.397, 4.576, 9.849], [2.813, 7.328, 8.725], [1.084, 3.879, 1.984], [2.934, 8.629, 3.354], [4.365, 1.397, 3.586], [6.662, 6.925, 0.285], [9.738, 0.236, 0.04], [9.309, 6.078, 2.36], [8.001, 4.901, 9.231], [4.557, 3.006, 8.027], [0.269, 2.721, 9.809]], "Si": [[6.819, 5.33, 0.271], [8.966, 1.746, 9.726], [7.193, 0.287, 8.052], [7.841, 5.177, 5.895], [0.69, 5.946, 5.845], [9.438, 0.175, 3.943], [3.906, 8.111, 4.554], [0.904, 9.938, 1.332], [8.23, 2.84, 4.185], [7.441, 2.406, 6.89], [2.961, 7.92, 1.838], [5.096, 4.189, 6.815], [7.822, 5.664, 2.887], [6.395, 1.007, 0.84], [1.12, 2.423, 2.926], [4.512, 3.262, 9.714], [3.614, 2.264, 4.796], [1.327, 8.939, 6.092], [1.364, 3.779, 0.315]]}}, "run_times": ["a learned potential's quench at 7 K/ps in LAMMPS, 4 melts to a run, 4 runs (400 atoms): 3,858 to 5,163 s each on 4 vCPUs (AMD EPYC).", "a learned potential's quench of 6 small cells in LAMMPS (80 atoms): 216 s on 4 vCPUs (AMD EPYC).", "r²SCAN relaxation, 6 runs (80 atoms): 24 to 56 s each on 16 vCPUs (Intel Xeon).", "r²SCAN single point, 6 runs (80 atoms): 7 to 13 s each on 16 vCPUs (Intel Xeon).", "HSE06 single point, 6 runs (80 atoms): 21 to 51 s each on 16 vCPUs (Intel Xeon)."]}